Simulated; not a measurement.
{"series": "Paramagnetic pairs with an interstitial O in bixbyite Y₂O₃, at the charge 0", "what_changes": "its partner (a small v is a vacancy)", "about": "These values are gathered from the members' own records, and the series may have further members that aren't given here. A pair of members is compared in the methods that have both. The methods disagree on it if two put it in opposite orders, each by more than any stated margin, and it's otherwise too close to tell if one is within that margin. Signs are counted likewise. A percentage is null where the mean size is within the margin. Agreement between methods doesn't show that they're right.", "quantities": [{"quantity": "the principal hyperfine coupling of ¹⁷O, for the shell and along the axis where it's largest in HSE06, in MHz", "methods_and_checks": ["These are calculated by DFT in VASP, in HSE06, a dielectric-dependent PBE0, r²SCAN and PBEsol, all at HSE06's static structure, with no spin–orbit coupling. Even in the hybrids, a small isotropic part can be off by tens of per cent or more for that reason, as each record's tests on radicals show. Each cell has one k-point. For the same spin density a coupling goes as 1/S. Against measured couplings, HSE06's median error in size was 7% for nuclei other than transition-metal guests' own, which passed our check, and 39% for those, which missed it: d³ and d⁵ ions were too small, and the d⁷ and d⁸ ions of Co, Ni and Cu too large."], "members": [{"member": "Ge_Y, S = 1/2", "note": "on site 2 of Y's 2 kinds (6 O at a mean 2.28 Å in the crystal); never the lowest charge", "HSE06": -288.0, "DD-PBE0": -292.0, "r²SCAN": -320.0, "PBEsol": -223.0}, {"member": "H_i, S = 1/2", "note": "never the lowest charge", "HSE06": -245.0, "DD-PBE0": -248.0, "r²SCAN": -263.0, "PBEsol": -189.0}, {"member": "Hf_Y, S = 1/2", "note": "on site 2 of Y's 2 kinds (6 O at a mean 2.28 Å in the crystal); never the lowest charge", "HSE06": -244.0, "DD-PBE0": -247.0, "r²SCAN": -265.0, "PBEsol": -193.0}, {"member": "Zr_Y, S = 1/2", "note": "on site 2 of Y's 2 kinds (6 O at a mean 2.28 Å in the crystal); a small coupling of Zr is rough; never the lowest charge", "HSE06": -244.0, "DD-PBE0": -247.0, "r²SCAN": -265.0, "PBEsol": -192.0}], "agreement": {"margin": 1.0, "all methods": {"on_each_member's_sign": {"agree": 4, "disagree": 0}, "on_each_pair's_order": {"agree": 3, "disagree": 0, "too_close_to_tell": 3}}, "DD-PBE0 against HSE06": {"on_each_member's_sign": {"agree": 4, "disagree": 0}, "on_each_pair's_order": {"agree": 3, "disagree": 0, "too_close_to_tell": 3}, "mean_difference": -3.25, "mean_absolute_difference_as_percent_of_the_mean_size": 1.3, "mean_absolute_difference_in_changes_between_members_as_percent_of_their_mean_size": 2.3}, "r²SCAN against HSE06": {"on_each_member's_sign": {"agree": 4, "disagree": 0}, "on_each_pair's_order": {"agree": 3, "disagree": 0, "too_close_to_tell": 3}, "mean_difference": -23.0, "mean_absolute_difference_as_percent_of_the_mean_size": 9.0, "mean_absolute_difference_in_changes_between_members_as_percent_of_their_mean_size": 31.6}, "PBEsol against HSE06": {"on_each_member's_sign": {"agree": 4, "disagree": 0}, "on_each_pair's_order": {"agree": 3, "disagree": 0, "too_close_to_tell": 3}, "mean_difference": 56.0, "mean_absolute_difference_as_percent_of_the_mean_size": 21.9, "mean_absolute_difference_in_changes_between_members_as_percent_of_their_mean_size": 34.6}}}, {"quantity": "the principal hyperfine coupling of ⁸⁹Y, for the shell and along the axis where it's largest in HSE06, in MHz", "methods_and_checks": ["These are calculated by DFT in VASP, in HSE06, a dielectric-dependent PBE0, r²SCAN and PBEsol, all at HSE06's static structure, with no spin–orbit coupling. Even in the hybrids, a small isotropic part can be off by tens of per cent or more for that reason, as each record's tests on radicals show. Each cell has one k-point. For the same spin density a coupling goes as 1/S. Against measured couplings, HSE06's median error in size was 7% for nuclei other than transition-metal guests' own, which passed our check, and 39% for those, which missed it: d³ and d⁵ ions were too small, and the d⁷ and d⁸ ions of Co, Ni and Cu too large."], "members": [{"member": "Ge_Y, S = 1/2", "note": "on site 2 of Y's 2 kinds (6 O at a mean 2.28 Å in the crystal); never the lowest charge", "HSE06": 4.95, "DD-PBE0": 5.02, "r²SCAN": 4.28, "PBEsol": 3.38}, {"member": "H_i, S = 1/2", "note": "never the lowest charge", "HSE06": 9.25, "DD-PBE0": 9.37, "r²SCAN": 8.01, "PBEsol": 6.95}, {"member": "Hf_Y, S = 1/2", "note": "on site 2 of Y's 2 kinds (6 O at a mean 2.28 Å in the crystal); never the lowest charge", "HSE06": 8.78, "DD-PBE0": 8.97, "r²SCAN": 6.69, "PBEsol": 4.99}, {"member": "Zr_Y, S = 1/2", "note": "on site 2 of Y's 2 kinds (6 O at a mean 2.28 Å in the crystal); a small coupling of Zr is rough; never the lowest charge", "HSE06": 8.77, "DD-PBE0": 8.97, "r²SCAN": 6.73, "PBEsol": 5.1}], "agreement": {"margin": 1.0, "all methods": {"on_each_member's_sign": {"agree": 4, "disagree": 0}, "on_each_pair's_order": {"agree": 3, "disagree": 0, "too_close_to_tell": 3}}, "DD-PBE0 against HSE06": {"on_each_member's_sign": {"agree": 4, "disagree": 0}, "on_each_pair's_order": {"agree": 3, "disagree": 0, "too_close_to_tell": 3}, "mean_difference": 0.145, "mean_absolute_difference_as_percent_of_the_mean_size": 1.8, "mean_absolute_difference_in_changes_between_members_as_percent_of_their_mean_size": 3.6}, "r²SCAN against HSE06": {"on_each_member's_sign": {"agree": 4, "disagree": 0}, "on_each_pair's_order": {"agree": 3, "disagree": 0, "too_close_to_tell": 3}, "mean_difference": -1.51, "mean_absolute_difference_as_percent_of_the_mean_size": 19.0, "mean_absolute_difference_in_changes_between_members_as_percent_of_their_mean_size": 39.2}, "PBEsol against HSE06": {"on_each_member's_sign": {"agree": 4, "disagree": 0}, "on_each_pair's_order": {"agree": 3, "disagree": 0, "too_close_to_tell": 3}, "mean_difference": -2.83, "mean_absolute_difference_as_percent_of_the_mean_size": 35.7, "mean_absolute_difference_in_changes_between_members_as_percent_of_their_mean_size": 62.2}}}]}